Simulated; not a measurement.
{"subject": "Segregation of N to the Σ5 (310)[001] symmetric tilt boundary of Mo (bcc)", "series": ["Guests at the Σ5 (310)[001] symmetric tilt boundary of Mo (bcc), in which the guest changes", "N at the grain boundaries of Mo (bcc), in which the boundary changes", "N at the Σ5 (310)[001] symmetric tilt boundary of bcc metals, in which the host changes"], "method": "Plane-wave PAW r²SCAN, at a cutoff of 510 eV, with no spin–orbit coupling, zero-point energy or entropy. The periodic cell has 130 sites and one guest for every 0.78 nm² of the boundary, 9.3 Å from its images. Its size is fixed, and its second boundary, whose atoms are held, is 13.2 Å away. The learned potential PET-MAD proposed forms at the boundary from 56 starts. r²SCAN relaxed 7 of those forms, mostly the likeliest to be lowest. The perfect crystal, in a cell of 128 sites, was searched likewise. The starts had the guest both on sites and in holes, and an atom that it replaces goes to the perfect crystal. A guest beside a vacancy wasn't tried, and a large one may lie lower there. Relaxations ran to 0.015 eV/Å, looser than the program's default, on 5 k-points with a Gaussian smearing of 0.25 eV. Each energy is a single point on 26 k-points, at a smearing of 0.15 eV, with a search for lower electronic states, extrapolated to no smearing. In those the program solves a few k-points and interpolates to the rest, which isn't its default, and the search's trials take a coarser mesh. The other cells' meshes are about as dense. The other methods are such single points on r²SCAN's lowest structures, scaled to their own volume of Mo: PBEsol (480 eV, lengths × 0.9932) and RPBE (480 eV, lengths × 1.008). Neighbours are an element's atoms up to 1.25 times as far as its nearest. A segregation energy is a form's energy less that of the guest's lowest form in the perfect crystal, so a negative one means that the boundary binds it. Whether the guest would dissolve or precipitate isn't tested.", "known_errors": "In our tests on 14 cases in metals, twice the area moved the lowest segregation energy by 0.04 eV on average (6% of the mean size, and at most 0.20 eV), and the change in the work of separation by 0.05 eV on average (5% of the mean size, and at most 0.39 eV). Harder searches on other potentials found a form over 0.05 eV lower, in the bulk or at the boundary, in none of 40 random cases, and on the faces in 1 of 40.", "lab_check": "This sort missed its lab check, of segregation energies in metals. Differences between guests' enthalpies in one metal were off by 0.43 eV, or 139% of their measured size. The median of three of our higher-energy boundaries stood for a polycrystal. Ours is the lowest site's energy at 0 K, while a measurement is made hot, and averages over many sites.", "clean_boundary": {"method": "r²SCAN", "crystal": "bcc", "sigma": 5, "disorientation_deg": 36.87, "energy_J_m2": 1.835, "excess_volume_A": 0.24, "work_of_separation_J_m2": 4.91, "roomiest_hole_radius_A": 2.19, "roomiest_hole_radius_in_the_bulk_A": 1.76, "repeat_in_coincidence_cells": 1, "found_by": "A search of 1,734 trials on interatomic potentials, ranked by the learned PET-MAD, varied the grains' slide, the boundary's number of atoms and its repeat, at the crystal's composition. r²SCAN relaxed the lowest candidates, and this is the lowest of those that ended soundly, or the simplest that ties with it."}, "in_the_perfect_crystal": [{"form": "interstitial", "r²SCAN": {"nearest_site_of_the_clean_cell_A": 1.58, "guest_to_neighbours_A": {"Mo": [1.93, 1.93, 2.19, 2.19, 2.19, 2.19]}, "guest_Voronoi_volume_A3": 9.2, "largest_move_of_the_host_A": 0.35, "guest_Bader_charge_e": -1.54}}, {"form": "in place of Mo", "r²SCAN": {"site_without_the_guest": {"neighbours": "14 Mo at a mean 2.91 Å", "Voronoi_volume_A3": 15.6}, "guest_off_that_site_A": 1.37, "guest_to_neighbours_A": {"Mo": [2.03, 2.12, 2.12, 2.12, 2.12]}, "guest_Voronoi_volume_A3": 12.8, "largest_move_of_the_host_A": 0.25, "guest_Bader_charge_e": -1.41, "above_the_lowest_eV": 1.05}}], "at_the_boundary": [{"form": "interstitial, on the plane", "such_places_per_nm2": 6.37, "r²SCAN": {"nearest_site_of_the_clean_cell_A": 2.12, "guest_to_neighbours_A": {"Mo": [2.11, 2.11, 2.2, 2.21, 2.25, 2.25]}, "guest_Voronoi_volume_A3": 10.2, "largest_move_of_the_host_A": 0.1, "guest_Bader_charge_e": -1.5, "segregation_energy_eV": -1.88}}, {"form": "interstitial, on the plane", "such_places_per_nm2": 6.37, "r²SCAN": {"nearest_site_of_the_clean_cell_A": 1.68, "guest_to_neighbours_A": {"Mo": [1.97, 1.97, 1.99, 2.14, 2.15]}, "guest_Voronoi_volume_A3": 10.6, "largest_move_of_the_host_A": 0.29, "guest_Bader_charge_e": -1.43, "segregation_energy_eV": -1.31}}, {"form": "interstitial, on the plane", "such_places_per_nm2": 6.37, "r²SCAN": {"nearest_site_of_the_clean_cell_A": 1.58, "guest_to_neighbours_A": {"Mo": [1.96, 1.96, 2.23, 2.23, 2.36, 2.36]}, "guest_Voronoi_volume_A3": 11.0, "largest_move_of_the_host_A": 0.4, "guest_Bader_charge_e": -1.46, "segregation_energy_eV": -1.23}}, {"form": "interstitial, 0.7 Å from the plane", "such_places_per_nm2": 12.74, "r²SCAN": {"nearest_site_of_the_clean_cell_A": 1.56, "guest_to_neighbours_A": {"Mo": [1.92, 1.94, 2.08, 2.13, 2.32]}, "guest_Voronoi_volume_A3": 11.3, "largest_move_of_the_host_A": 0.41, "guest_Bader_charge_e": -1.44, "segregation_energy_eV": -1.06}}, {"form": "interstitial, 1.5 Å from the plane", "such_places_per_nm2": 12.74, "r²SCAN": {"nearest_site_of_the_clean_cell_A": 1.61, "guest_to_neighbours_A": {"Mo": [2.0, 2.03, 2.1, 2.14, 2.19, 2.23]}, "guest_Voronoi_volume_A3": 9.6, "largest_move_of_the_host_A": 0.45, "guest_Bader_charge_e": -1.53, "segregation_energy_eV": -1.04}}, {"form": "interstitial, 0.9 Å from the plane", "such_places_per_nm2": 12.74, "r²SCAN": {"nearest_site_of_the_clean_cell_A": 1.54, "guest_to_neighbours_A": {"Mo": [2.04, 2.06, 2.11, 2.25, 2.28, 2.36]}, "guest_Voronoi_volume_A3": 10.4, "largest_move_of_the_host_A": 0.52, "guest_Bader_charge_e": -1.48, "segregation_energy_eV": -1.0}}], "lowest_form": {"segregation_energy_eV": {"r²SCAN": -1.88, "PBEsol": -1.9, "RPBE": -1.7}, "agreement": "The methods agree on the sign. In r²SCAN, PBEsol and RPBE the boundary binds the guest. They span 0.20 eV, or 11% of the largest."}, "cohesion": {"method": "The cell is parted at the weakest cut that was found for the clean boundary (others may be as weak) by 13 Å of vacuum, with a dipole correction, and relaxed. The change in the work of separation is the guest's energy on the faces less that in its lowest form at the boundary (Rice and Wang's measure), so a positive one strengthens it and a negative one embrittles it. This is ideal brittle parting, with no plasticity, and it matters only as far as the guest gathers there. r²SCAN relaxed 3 of the potential's forms on the faces.", "lab_check": "This sort passed its lab check, of the sign of a guest's effect on cohesion in metals. Most of those measurements are loose, and the size of the change is unchecked.", "with_the_guest_in_its_lowest_form_on_or_just_under_either_face": {"form": "added, in the outermost plane of a face", "r²SCAN": {"guest_to_neighbours_A": {"Mo": [2.15, 2.15, 2.15, 2.18, 2.19]}, "largest_move_of_the_host_A": 0.37, "guest_Bader_charge_e": -1.46, "change_in_work_function_eV": 0.0, "segregation_energy_eV": -2.83}, "change_in_work_of_separation_eV_per_guest": {"r²SCAN": -0.95, "PBEsol": -0.85, "RPBE": -0.97}, "at_this_coverage": {"r²SCAN": {"J_m2": -0.19, "percent_of_the_clean_work": -3.9}}, "agreement": "The methods agree on the sign. In r²SCAN, PBEsol and RPBE it lowers the work of separation of the boundary. They span 0.12 eV, or 12% of the largest."}, "with_the_guest_left_where_that_cut_finds_it": {"form": "added, in the outermost plane of a face", "r²SCAN": {"guest_to_neighbours_A": {"Mo": [2.15, 2.15, 2.16, 2.18, 2.19]}, "largest_move_of_the_host_A": 0.38, "guest_Bader_charge_e": -1.46, "change_in_work_function_eV": 0.0, "segregation_energy_eV": -2.82}, "change_in_work_of_separation_eV_per_guest": {"r²SCAN": -0.94, "PBEsol": -0.84, "RPBE": -0.96}, "at_this_coverage": {"r²SCAN": {"J_m2": -0.19, "percent_of_the_clean_work": -3.9}}, "agreement": "The methods agree on the sign. In r²SCAN, PBEsol and RPBE it lowers the work of this parting, which isn't the easiest. They span 0.12 eV, or 12% of the largest."}}, "structure": {"about": "The lowest form at the boundary, relaxed in r²SCAN, in Å, from the guest outwards. The boundary is normal to z.", "cell": [[7.877, 4.982, 0.0], [-7.877, 4.982, 0.0], [0.0, 0.0, 26.391]], "atoms": "N 0.00 0.00 0.00; Mo 1.63 -1.34 0.04; Mo -1.63 -1.34 -0.04; Mo -1.13 1.50 1.15; Mo 1.13 1.50 -1.15; Mo -0.30 -0.49 -2.17; Mo 0.30 -0.50 2.17; Mo 2.01 1.57 1.24; Mo -2.02 1.57 -1.24; Mo -2.85 -0.48 2.15; Mo 2.85 -0.48 -2.16; Mo 0.00 3.63 0.00; Mo -0.43 -3.46 -1.20; Mo 0.43 -3.46 1.20; Mo 0.32 2.54 3.12; Mo -0.33 2.54 -3.12; Mo 3.45 -0.47 2.12; Mo -3.45 -0.48 -2.12; Mo -1.24 -2.44 3.11; Mo 1.24 -2.45 -3.11; Mo -1.26 0.54 4.12; Mo 1.25 0.54 -4.13; Mo 1.92 -2.45 3.12; Mo -1.92 -2.45 -3.12; Mo 1.90 0.53 4.13; Mo -1.90 0.53 -4.13; Mo 4.28 1.52 -1.18; Mo -4.29 1.52 1.18; Mo 2.82 2.54 -3.12; Mo -2.82 2.54 3.11; Mo -4.74 -1.41 -0.01; Mo 4.74 -1.41 0.01; Mo 3.48 2.53 3.12; Mo -3.49 2.53 -3.12; Mo -0.33 -1.46 -5.12; Mo 0.33 -1.46 5.12; Mo 5.15 1.52 1.21; Mo -5.15 1.52 -1.21; Mo -2.82 -1.45 5.12; Mo 2.82 -1.45 -5.12; Mo 4.40 0.53 -4.13; Mo -4.40 0.53 4.13; Mo 0.33 -4.45 4.12; Mo -0.33 -4.45 -4.13; Mo 0.33 1.54 6.10; Mo -0.33 1.54 -6.10; Mo 1.25 3.53 -5.11; Mo -1.25 3.53 5.11; Mo 3.48 -1.46 5.11; Mo -3.48 -1.46 -5.11; Mo -5.99 -0.46 2.12; Mo 5.99 -0.46 -2.12; Mo -1.90 3.53 -5.11; Mo 1.90 3.53 5.11; Mo 5.05 0.53 4.13; Mo -5.05 0.52 -4.13; Mo -2.83 1.54 6.10; Mo 2.82 1.54 -6.11; Mo 6.61 -0.48 2.12; Mo -6.62 -0.48 -2.12; Mo -1.25 -3.45 6.10; Mo 1.24 -3.45 -6.10; Mo 3.48 1.54 6.10; Mo -3.49 1.54 -6.10; Mo -1.25 -0.46 7.11; Mo 1.25 -0.46 -7.11; Mo 1.90 -3.45 6.10; Mo -1.91 -3.45 -6.10; Mo 1.90 -0.46 7.11; Mo -1.91 -0.46 -7.11; Mo 4.39 -0.46 -7.11; Mo -4.40 -0.46 7.11; Mo 0.33 4.52 7.11; Mo -0.33 4.52 -7.11; Mo 0.33 -2.45 8.10; Mo -0.33 -2.45 -8.10; Mo -1.25 2.53 8.10; Mo 1.25 2.53 -8.10; Mo 1.90 2.53 8.10; Mo -1.91 2.53 -8.10; Mo 5.05 -0.46 7.11; Mo -5.06 -0.46 -7.11; Mo -2.82 -2.46 8.10; Mo 2.82 -2.46 -8.10; Mo 0.33 0.54 9.08; Mo -0.33 0.54 -9.09; Mo 3.48 -2.45 8.10; Mo -3.48 -2.45 -8.10; Mo -2.82 0.54 9.08; Mo 2.82 0.54 -9.08; Mo 3.48 0.54 9.09; Mo -3.48 0.54 -9.09; Mo -1.24 -1.47 10.09; Mo 1.24 -1.47 -10.09; Mo 1.91 -1.47 10.09; Mo -1.91 -1.47 -10.09; Mo 0.33 3.52 10.09; Mo -0.34 3.52 -10.09; Mo -5.97 0.54 9.08; Mo 5.97 0.54 -9.09; Mo -4.39 -1.47 10.09; Mo 4.39 -1.47 -10.09; Mo 6.63 0.54 9.08; Mo -6.63 0.54 -9.08; Mo -1.26 1.54 11.09; Mo 1.26 1.54 -11.09; Mo 1.89 1.54 11.09; Mo -1.89 1.55 -11.09; Mo 5.06 -1.47 10.09; Mo -5.07 -1.47 -10.09; Mo -0.32 -3.44 -11.09; Mo 0.32 -3.44 11.09; Mo 0.42 -0.45 12.00; Mo -0.42 -0.45 -12.00; Mo 4.41 1.55 -11.09; Mo -4.41 1.54 11.09; Mo 5.04 1.54 11.09; Mo -5.05 1.54 -11.09; Mo -2.73 -0.45 12.00; Mo 2.73 -0.45 -12.00; Mo 3.57 -0.45 12.00; Mo -3.58 -0.45 -12.00; Mo -5.88 -0.45 12.00; Mo 5.88 -0.45 -12.00; Mo 0.00 2.49 13.19; Mo 1.57 -2.49 13.19; Mo -1.58 -2.49 13.19; Mo 6.72 -0.45 12.00; Mo -6.73 -0.45 -12.00; Mo 3.15 2.49 13.19; Mo -3.15 2.49 13.19"}, "run_times": ["relaxations with the learned potential PET-MAD, which propose the guest's sites, 3 runs (128 to 130 atoms): 62 to 116 s each on 16 vCPUs (AMD EPYC).", "r²SCAN relaxation, 14 runs (128 to 131 atoms): 151 to 751 s each on 8 vCPUs (AMD EPYC).", "r²SCAN single point, with a search for lower electronic states, in the DFT code, 13 runs (128 to 131 atoms): 35 to 76 s each on one H200.", "PBEsol stresses of the perfect crystal, for its lattice, in the DFT code (1 atoms): 5 s on 16 vCPUs (AMD EPYC).", "PBEsol single point, with a search for lower electronic states, in the DFT code, 4 runs (128 to 131 atoms): 269 to 632 s each on 16 vCPUs (AMD EPYC).", "RPBE stresses of the perfect crystal, for its lattice, in the DFT code (1 atoms): 4 s on 16 vCPUs (AMD EPYC).", "RPBE single point, with a search for lower electronic states, in the DFT code, 4 runs (128 to 131 atoms): 164 to 647 s each on 16 vCPUs (AMD EPYC).", "PBEsol single point, with a search for lower electronic states, in the DFT code, 3 runs (130 to 131 atoms): 26 to 35 s each on one H200.", "RPBE single point, with a search for lower electronic states, in the DFT code, 3 runs (130 to 131 atoms): 24 to 34 s each on one H200.", "r²SCAN relaxation, in which at least one calculation stopped for want of memory: 163 s on 8 vCPUs (AMD EPYC).", "r²SCAN relaxation, 4 runs (130 to 131 atoms): 18 to 23 s each on one H200.", "r²SCAN relaxation (131 atoms): 26 s on one H100."]}